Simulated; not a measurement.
{"material": "Fd-3m Ag₂MoO₄(111) on R-3m YOF(0001)", "family": "junctions of semiconductors and insulators", "design": {"substrate": "YOF", "film": "Ag2MoO4", "fit": 1}, "method": "One abrupt interface between two stoichiometric slabs in vacuum, at 0 K, with the film strained to the substrate. Indices are on the axes of each space group's standard setting. Each crystal was relaxed beforehand in r²SCAN+rVV10 in VASP. The learned potential PET-MAD ranked its faces and endings, and with D3 chose the arrangement, and but for magnetic metals and some other magnets set the film's thinning and inner displacements and each slab's far face, which DFT holds as they are. r²SCAN+rVV10 in our DFT code (PAW, 480 eV, dipole correction) relaxed up to 6 Å on each side of the interface, and the same atoms of each slab alone, for up to three pairs of endings. The values are those of the pair with the highest work of separation less the cost of its two cuts, which is the potential's less what the bare slabs gain in DFT. Band edges are those of the unstrained bulk crystals in HSE06, plus any spin–orbit shift from r²SCAN in VASP, lined up by the atoms' potentials in each slab's middle, and followed to the interface along any field there.", "check_against_measurements": {"summary": "The valence offsets were compared with published measurements on 103 pairs, whatever face was measured, and the conduction offsets on 40, many of them derived from measured gaps. They were 0.91 and 0.93 eV off (root mean square). Half of the valence offsets were within 0.38 eV, but 19 missed by over 1 eV, and the worst by 3.9 eV. Sorted afterwards, those with a face that is said to be made neutral by a partly filled plane, or with a warning of a field, did no better than predicting no change, and those with a gap of over 6 eV were about 1.2 eV off. The work and the dipole are unchecked. About a fifth of the library was added after this comparison: most of its magnets, ordered alloys and semimetals, every crystal of over 24 atoms, and those with Pr, Nd or a noble gas.", "properties": {"valence offset": {"bar": "missed, with a mean error in a change of 0.92 eV, against a bar of 0.35 and 1.76 for predicting no change", "least_change_taken_as_resolved": "0.95 eV"}, "conduction offset": {"bar": "missed, with a mean error in a change of 0.70 eV, against a bar of 0.35 and 1.42 for predicting no change", "least_change_taken_as_resolved": "0.95 eV"}}}, "known_limit": "Our DFT code often warns that a k-mesh, which is shifted off Γ, lacks the crystal's symmetry. For 107 bulk crystals with that warning, the HSE06 gaps were within 0.1 eV of VASP's. Its effect on the slabs is untested.", "warnings": ["Nothing tests how far the two crystals would react in time, or whether this interface could be grown. Other faces, endings or oxygen contents can give very different values."], "caution": "Some of these results are doubtful; see the notes after them.", "substrate": {"formula": "YOF", "space_group": "R-3m", "lattice_lengths_A": [3.786, 3.786, 18.832], "face": "(0001)", "cells_in_the_ending": 1, "outer_planes_before_relaxing": "F, Y at 1.0 Å, O at 1.6 Å", "on_the_relaxed_bare_face": "each element's outermost atom lies at a depth of 0.0 Å for F, 1.1 Å for Y and 1.6 Å for O", "hse06_gap_eV": 6.66, "r2scan_rvv10_gap_without_spin_orbit_coupling_eV": 5.47, "spin_orbit_coupling_included": true, "bare_ionisation_energy_eV": 7.53, "bare_electron_affinity_eV": 0.87}, "film": {"formula": "Ag2MoO4", "space_group": "Fd-3m", "lattice_lengths_A": [9.24, 9.24, 9.24], "face": "(111)", "cells_in_the_ending": 2, "outer_planes_before_relaxing": "Ag₃, O₈ at 1.4 Å, Mo₂ at 2.0 Å, Ag₂ at 2.7 Å", "on_the_relaxed_bare_face": "each element's outermost atom lies at a depth of 0.0 Å for O, 0.4 Å for Ag and 1.3 Å for Mo", "note": "The lattice lengths are the unstrained crystal's, and the bare levels the strained film's.", "hse06_gap_eV": 3.5, "r2scan_rvv10_gap_without_spin_orbit_coupling_eV": 2.34, "spin_orbit_coupling_included": true, "bare_ionisation_energy_eV": 6.71, "bare_electron_affinity_eV": 3.21}, "fit": "2 cells of Ag₂MoO₄(111) on 6 of YOF(0001), with [1-10] along [10-10], in 74.5 Å² and 220 atoms; the film is strained by +0.4% and +0.4% in the plane and −0.4% along its normal", "values": {"valence_offset_eV": 0.84, "conduction_offset_eV": -2.32, "work_of_separation_J_per_m2": 0.57, "shortest_distance_across_A": 2.45, "interface_dipole_eV": 0.01, "alignment": "straddling (type I), with the lower conduction edge in Ag₂MoO₄ and the higher valence edge in Ag₂MoO₄"}, "standard_errors": {}, "definitions": {"valence_offset_eV": "The film's valence edge less the substrate's.", "conduction_offset_eV": "The film's conduction edge less the substrate's.", "work_of_separation_J_per_m2": "The energy to part the interface into two relaxed slabs, with the film still strained.", "shortest_distance_across_A": "The shortest distance between an atom of the substrate and one of the film.", "interface_dipole_eV": "How far joining raises the film's levels against the substrate's, from where a common vacuum level puts them."}, "search": ["the learned potential PET-MAD, with D3's dispersion, relaxed 32 placings of 2 pairs of endings, and has a work of separation of 0.64 J/m² for this one", "YOF ends, before relaxing and in one cell of its face, in F, Y at 1.0 Å, O at 1.6 Å", "Ag₂MoO₄(111) is made neutral by a partly filled outer plane, and ends, before relaxing and in 2 cells of its face, in Ag₃, O₈ at 1.4 Å, Mo₂ at 2.0 Å, Ag₂ at 2.7 Å"], "other_endings": ["in the same DFT with Ag₂MoO₄ ending in O₂, Ag at 1.1 Å, Mo₂ at 1.8 Å, O₆ at 2.4 Å, which ranks 0.18 J/m² behind: valence offset −0.17 eV, conduction offset −3.33 eV, dipole +0.44 eV and work of separation 0.41 J/m², with a bare ionisation energy of 8.14 eV for Ag₂MoO₄ and Ag–F nearest across (its joined cell's furthest atom, of F, moved 0.77 Å)"], "bonding": "shortest distance across 2.45 Å (O–Y, the film's atom first); contacts within 1.17 times their covalent radii and 0.7 Å of both atoms' shortest: O–Y 2.7 per nm² at 2.45–2.50 Å", "structure": {"cell_A": [[0.0, 6.558, 0.0], [-11.358, 0.0, 0.0], [0.0, 0.0, 53.76]], "symbols": "F Y O O Y F F Y O O Y F F Y O O Y F F Y O O Y F F Y O O Y F F Y O O Y F F Y O O Y F F Y O O Y F F Y O O Y F F Y O O Y F F Y O O Y F F Y O O Y F F Y O O Y F F Y O O Y F F Y O O Y F F Y O O Y F F Y O O Y F F Y O O Y F Ag Ag Ag O O O O O O O O Mo Mo Ag Ag Mo Mo O O O O O O O O Ag Ag Ag Ag Ag Ag O O O O O O O O Mo Mo Ag Ag Mo Mo O O O O O O O O Ag Ag Ag Ag Ag Ag O O O O O O O O Mo Mo Ag Ag Mo Mo O O O O O O O O Ag Ag Ag Ag Ag Ag O O O O O O O O Mo Mo Ag Ag Mo Mo O O O O O O O O Ag Ag Ag", "substrate_atoms": 108, "positions_from_the_learned_potential_A": [[-5.68, 1.1, 6.73], [-7.57, 2.19, 7.79], [-7.57, 0.0, 8.36], [-7.57, 2.19, 10.05], [-9.47, 3.28, 10.61], [-5.68, 1.09, 11.67], [-5.68, 3.28, 13.03], [-5.68, 1.09, 14.07], [-7.57, 2.19, 14.63], [-5.68, 1.09, 16.35], [-7.57, 2.19, 16.9], [-7.57, 0.0, 17.95], [-7.56, 2.19, 19.34], [-9.46, 3.27, 20.37], [-5.68, 1.09, 20.95], [-5.65, 3.3, 22.63], [-5.66, 1.09, 23.15], [-7.5, 2.25, 24.22], [-7.57, 4.38, 6.73], [-9.46, 5.46, 7.79], [-9.46, 3.28, 8.36], [-9.46, 5.47, 10.05], [-0.0, 0.0, 10.61], [-7.57, 4.37, 11.67], [-7.57, 6.56, 13.03], [-7.57, 4.37, 14.07], [-9.47, 5.46, 14.63], [-7.57, 4.37, 16.35], [-9.47, 5.46, 16.9], [-9.47, 3.28, 17.95], [-9.47, 5.46, 19.34], [-11.35, 0.02, 20.38], [-7.57, 4.38, 20.94], [-7.63, 0.02, 22.64], [-7.55, 4.38, 23.16], [-9.49, 5.27, 24.34], [-1.89, 1.1, 6.73], [-3.79, 2.19, 7.79], [-3.78, 0.0, 8.36], [-3.79, 2.19, 10.05], [-5.68, 3.28, 10.61], [-1.89, 1.09, 11.67], [-1.89, 3.28, 13.03], [-1.89, 1.09, 14.07], [-3.79, 2.19, 14.63], [-1.89, 1.09, 16.35], [-3.79, 2.19, 16.9], [-3.79, 0.0, 17.95], [-3.78, 2.17, 19.34], [-5.66, 3.29, 20.38], [-1.89, 1.09, 20.97], [-1.93, 3.29, 22.66], [-1.9, 1.09, 23.2], [-3.82, 2.06, 24.22], [-3.78, 4.38, 6.73], [-5.68, 5.46, 7.79], [-5.68, 3.28, 8.36], [-5.68, 5.47, 10.05], [-7.57, 0.0, 10.61], [-3.79, 4.37, 11.67], [-3.79, 6.56, 13.03], [-3.79, 4.37, 14.07], [-5.68, 5.46, 14.63], [-3.79, 4.37, 16.35], [-5.68, 5.46, 16.9], [-5.68, 3.28, 17.95], [-5.69, 5.47, 19.34], [-7.59, 0.01, 20.37], [-3.78, 4.36, 20.93], [-3.78, 6.51, 22.64], [-3.8, 4.37, 23.32], [-5.8, 5.54, 24.25], [-9.46, 1.1, 6.73], [-11.36, 2.19, 7.79], [-11.36, 0.0, 8.36], [-11.36, 2.19, 10.05], [-1.89, 3.28, 10.61], [-9.47, 1.09, 11.67], [-9.47, 3.28, 13.03], [-9.47, 1.09, 14.07], [-11.36, 2.19, 14.63], [-9.47, 1.09, 16.35], [-11.36, 2.19, 16.9], [-11.36, 0.0, 17.95], [-0.01, 2.19, 19.34], [-1.92, 3.28, 20.39], [-9.47, 1.1, 20.92], [-9.46, 3.25, 22.64], [-9.48, 1.1, 23.25], [-0.06, 2.27, 24.28], [-11.36, 4.38, 6.73], [-1.89, 5.46, 7.79], [-1.89, 3.28, 8.36], [-1.89, 5.47, 10.05], [-3.79, 0.0, 10.61], [-11.36, 4.37, 11.67], [-0.0, 6.56, 13.03], [-11.36, 4.37, 14.07], [-1.89, 5.46, 14.63], [-0.0, 4.37, 16.35], [-1.89, 5.46, 16.9], [-1.89, 3.28, 17.95], [-1.89, 5.47, 19.34], [-3.78, 6.53, 20.38], [-0.01, 4.37, 20.94], [-11.32, 0.02, 22.65], [-0.01, 4.37, 23.15], [-1.79, 5.52, 24.24], [-8.55, 1.61, 45.79], [-0.51, 6.46, 46.49], [-2.92, 5.04, 46.23], [-6.73, 5.29, 45.11], [-4.13, 6.5, 45.22], [-6.5, 1.6, 45.11], [-0.91, 1.81, 45.71], [-9.85, 3.1, 46.57], [-0.99, 4.44, 47.03], [-9.8, 6.31, 45.21], [-3.7, 3.28, 45.03], [-5.77, 0.06, 44.56], [-0.07, 3.37, 45.88], [-2.02, 0.16, 44.1], [-7.34, 3.37, 43.94], [-9.81, 6.07, 43.46], [-3.62, 3.31, 43.29], [-5.72, 0.03, 42.76], [-11.29, 4.08, 44.28], [-8.86, 0.84, 42.82], [-0.08, 6.38, 42.76], [-8.94, 4.59, 42.86], [-2.8, 4.81, 42.77], [-5.28, 3.28, 42.65], [-2.71, 1.88, 42.7], [-0.88, 1.62, 41.36], [-3.77, 6.54, 41.38], [-0.81, 4.53, 41.48], [-6.72, 4.87, 41.42], [-9.63, 2.95, 41.56], [-6.8, 1.69, 41.5], [-10.3, 5.05, 40.03], [-7.85, 6.51, 40.03], [-10.33, 1.43, 40.02], [-4.62, 1.78, 40.03], [-2.17, 3.23, 40.03], [-4.65, 4.71, 40.02], [-1.9, 6.5, 39.91], [-7.58, 3.22, 39.91], [-9.51, 6.52, 39.42], [-3.83, 3.24, 39.42], [-5.7, 6.51, 38.77], [-0.02, 3.23, 38.77], [-1.9, 6.5, 38.13], [-7.57, 3.22, 38.13], [-9.5, 6.52, 37.64], [-3.82, 3.24, 37.64], [-1.1, 1.41, 37.52], [-3.55, 6.52, 37.51], [-1.07, 5.04, 37.53], [-6.77, 4.69, 37.52], [-9.23, 3.24, 37.51], [-6.75, 1.76, 37.53], [-4.75, 1.59, 36.12], [-7.59, 6.51, 36.12], [-4.75, 4.87, 36.12], [-10.43, 4.87, 36.12], [-1.92, 3.23, 36.12], [-10.43, 1.59, 36.12], [-2.72, 5.05, 34.71], [-0.27, 6.51, 34.72], [-2.76, 1.43, 34.71], [-8.4, 1.78, 34.71], [-5.95, 3.23, 34.72], [-8.44, 4.71, 34.71], [-5.69, 6.5, 34.6], [-0.01, 3.22, 34.6], [-1.93, 6.52, 34.11], [-7.61, 3.24, 34.11], [-9.49, 6.51, 33.46], [-3.81, 3.23, 33.46], [-5.68, 6.5, 32.81], [-0.0, 3.22, 32.81], [-1.93, 6.52, 32.32], [-7.61, 3.24, 32.32], [-4.88, 1.41, 32.21], [-7.34, 6.52, 32.2], [-4.86, 5.04, 32.22], [-10.56, 4.69, 32.21], [-1.66, 3.24, 32.2], [-10.54, 1.76, 32.22], [-8.53, 1.4, 30.73], [-11.26, 6.46, 30.76], [-8.64, 5.03, 30.88], [-2.91, 4.61, 30.71], [-5.55, 3.1, 30.73], [-2.96, 1.68, 30.83], [-6.61, 4.96, 29.75], [-3.89, 6.45, 29.58], [-6.41, 1.18, 29.35], [-0.93, 1.76, 29.68], [-9.64, 3.26, 29.64], [-0.77, 4.59, 29.43], [-9.87, 0.78, 28.63], [-4.31, 3.97, 28.66], [-5.58, 6.21, 28.96], [-11.31, 3.09, 29.0], [-2.19, 0.08, 27.98], [-7.69, 3.19, 28.34], [-10.0, 6.55, 27.07], [-4.45, 3.24, 27.05], [-5.66, 5.98, 27.22], [-11.34, 2.95, 27.22], [-9.29, 1.03, 25.76], [-0.34, 6.18, 26.76], [-9.06, 5.07, 27.21], [-3.7, 4.26, 25.77], [-6.17, 2.88, 26.69], [-3.58, 1.74, 27.15], [-1.58, 4.16, 26.33], [-9.32, 3.27, 25.94], [-7.04, 0.73, 26.17]], "relaxed_positions_A": [[-5.68, 1.1, 6.73], [-7.57, 2.19, 7.79], [-7.57, 0.0, 8.36], [-7.57, 2.19, 10.05], [-9.47, 3.28, 10.61], [-5.68, 1.09, 11.67], [-5.68, 3.28, 13.03], [-5.68, 1.09, 14.07], [-7.57, 2.19, 14.63], [-5.68, 1.09, 16.35], [-7.57, 2.19, 16.9], [-7.57, 0.0, 17.95], [-7.57, 2.19, 19.31], [-9.46, 3.26, 20.35], [-5.68, 1.08, 20.92], [-5.66, 3.29, 22.61], [-5.65, 1.08, 23.13], [-7.49, 2.24, 24.22], [-7.57, 4.38, 6.73], [-9.46, 5.46, 7.79], [-9.46, 3.28, 8.36], [-9.46, 5.47, 10.05], [-0.0, 0.0, 10.61], [-7.57, 4.37, 11.67], [-7.57, 6.56, 13.03], [-7.57, 4.37, 14.07], [-9.47, 5.46, 14.63], [-7.57, 4.37, 16.35], [-9.47, 5.46, 16.9], [-9.47, 3.28, 17.95], [-9.47, 5.46, 19.31], [-11.35, 0.01, 20.36], [-7.57, 4.38, 20.92], [-7.63, 0.01, 22.63], [-7.55, 4.38, 23.14], [-9.51, 5.25, 24.33], [-1.89, 1.1, 6.73], [-3.79, 2.19, 7.79], [-3.78, 0.0, 8.36], [-3.79, 2.19, 10.05], [-5.68, 3.28, 10.61], [-1.89, 1.09, 11.67], [-1.89, 3.28, 13.03], [-1.89, 1.09, 14.07], [-3.79, 2.19, 14.63], [-1.89, 1.09, 16.35], [-3.79, 2.19, 16.9], [-3.79, 0.0, 17.95], [-3.78, 2.17, 19.31], [-5.66, 3.29, 20.36], [-1.89, 1.09, 20.94], [-1.93, 3.29, 22.63], [-1.9, 1.09, 23.18], [-3.82, 2.05, 24.2], [-3.78, 4.38, 6.73], [-5.68, 5.46, 7.79], [-5.68, 3.28, 8.36], [-5.68, 5.47, 10.05], [-7.57, 0.0, 10.61], [-3.79, 4.37, 11.67], [-3.79, 6.56, 13.03], [-3.79, 4.37, 14.07], [-5.68, 5.46, 14.63], [-3.79, 4.37, 16.35], [-5.68, 5.46, 16.9], [-5.68, 3.28, 17.95], [-5.68, 5.47, 19.31], [-7.59, 0.01, 20.35], [-3.79, 4.36, 20.91], [-3.78, 6.5, 22.61], [-3.8, 4.36, 23.3], [-5.79, 5.53, 24.22], [-9.46, 1.1, 6.73], [-11.36, 2.19, 7.79], [-11.36, 0.0, 8.36], [-11.36, 2.19, 10.05], [-1.89, 3.28, 10.61], [-9.47, 1.09, 11.67], [-9.47, 3.28, 13.03], [-9.47, 1.09, 14.07], [-11.36, 2.19, 14.63], [-9.47, 1.09, 16.35], [-11.36, 2.19, 16.9], [-11.36, 0.0, 17.95], [-0.01, 2.19, 19.31], [-1.92, 3.28, 20.37], [-9.47, 1.1, 20.9], [-9.46, 3.25, 22.61], [-9.48, 1.1, 23.23], [-0.06, 2.26, 24.25], [-11.36, 4.38, 6.73], [-1.89, 5.46, 7.79], [-1.89, 3.28, 8.36], [-1.89, 5.47, 10.05], [-3.79, 0.0, 10.61], [-11.36, 4.37, 11.67], [0.0, 6.56, 13.03], [-11.36, 4.37, 14.07], [-1.89, 5.46, 14.63], [0.0, 4.37, 16.35], [-1.89, 5.46, 16.9], [-1.89, 3.28, 17.95], [-1.89, 5.47, 19.31], [-3.78, 6.52, 20.36], [-0.0, 4.37, 20.92], [-11.32, 0.01, 22.62], [-0.01, 4.36, 23.13], [-1.79, 5.51, 24.23], [-8.56, 1.6, 45.75], [-0.52, 6.45, 46.45], [-2.93, 5.03, 46.19], [-6.75, 5.28, 45.07], [-4.14, 6.49, 45.18], [-6.51, 1.59, 45.07], [-0.92, 1.8, 45.67], [-9.86, 3.09, 46.53], [-1.0, 4.43, 46.99], [-9.81, 6.3, 45.17], [-3.71, 3.27, 44.98], [-5.79, 0.05, 44.51], [-0.08, 3.36, 45.83], [-2.04, 0.15, 44.06], [-7.35, 3.36, 43.9], [-9.82, 6.06, 43.42], [-3.63, 3.3, 43.25], [-5.73, 0.01, 42.72], [-11.3, 4.07, 44.24], [-8.87, 0.83, 42.78], [-0.09, 6.37, 42.71], [-8.95, 4.58, 42.82], [-2.82, 4.8, 42.72], [-5.29, 3.27, 42.61], [-2.72, 1.87, 42.66], [-0.89, 1.61, 41.32], [-3.79, 6.53, 41.34], [-0.83, 4.52, 41.44], [-6.73, 4.86, 41.38], [-9.65, 2.94, 41.52], [-6.81, 1.68, 41.46], [-10.31, 5.04, 39.98], [-7.86, 6.49, 39.99], [-10.34, 1.42, 39.97], [-4.63, 1.76, 39.98], [-2.18, 3.22, 39.99], [-4.66, 4.7, 39.97], [-1.91, 6.49, 39.87], [-7.59, 3.21, 39.87], [-9.52, 6.51, 39.38], [-3.84, 3.23, 39.38], [-5.71, 6.5, 38.73], [-0.03, 3.22, 38.73], [-1.91, 6.49, 38.08], [-7.59, 3.21, 38.08], [-9.51, 6.51, 37.59], [-3.84, 3.23, 37.59], [-1.11, 1.4, 37.48], [-3.57, 6.51, 37.47], [-1.08, 5.03, 37.49], [-6.79, 4.68, 37.48], [-9.25, 3.23, 37.47], [-6.76, 1.75, 37.49], [-4.77, 1.58, 36.07], [-7.61, 6.5, 36.08], [-4.77, 4.86, 36.07], [-10.45, 4.86, 36.07], [-1.93, 3.22, 36.08], [-10.45, 1.58, 36.07], [-2.74, 5.04, 34.67], [-0.29, 6.49, 34.68], [-2.77, 1.42, 34.66], [-8.42, 1.76, 34.67], [-5.97, 3.22, 34.68], [-8.45, 4.7, 34.66], [-5.7, 6.49, 34.56], [-0.02, 3.21, 34.56], [-1.95, 6.51, 34.06], [-7.63, 3.23, 34.06], [-9.5, 6.5, 33.42], [-3.82, 3.22, 33.42], [-5.69, 6.49, 32.77], [-0.02, 3.21, 32.77], [-1.94, 6.51, 32.28], [-7.62, 3.23, 32.28], [-4.89, 1.4, 32.17], [-7.35, 6.51, 32.16], [-4.87, 5.03, 32.17], [-10.57, 4.68, 32.17], [-1.68, 3.23, 32.16], [-10.55, 1.75, 32.17], [-8.52, 1.42, 30.68], [-11.31, 6.45, 30.7], [-8.63, 5.01, 30.86], [-2.89, 4.64, 30.67], [-5.57, 3.1, 30.68], [-2.95, 1.67, 30.82], [-6.61, 4.98, 29.69], [-3.9, 6.5, 29.57], [-6.42, 1.2, 29.34], [-0.93, 1.78, 29.64], [-9.64, 3.29, 29.61], [-0.77, 4.6, 29.39], [-9.87, 0.82, 28.62], [-4.28, 4.03, 28.65], [-5.58, 6.24, 28.93], [-11.31, 3.1, 28.95], [-2.18, 0.06, 28.01], [-7.7, 3.17, 28.34], [-10.01, 6.57, 27.06], [-4.43, 3.25, 27.05], [-5.64, 6.04, 27.19], [-11.33, 2.96, 27.18], [-9.32, 1.04, 25.72], [-0.35, 6.2, 26.76], [-9.07, 5.08, 27.2], [-3.7, 4.25, 25.74], [-6.15, 2.9, 26.72], [-3.55, 1.75, 27.18], [-1.58, 4.18, 26.32], [-9.27, 3.27, 25.95], [-7.07, 0.76, 26.18]], "largest_force_eV_per_A": 0.041}, "notes_on_the_results": {"warnings": ["Ag₂MoO₄'s bare levels, and so the dipole, are those of its partly filled plane, and may be far from a real surface's. So may the line-up, where the crystals hardly bond.", "The joined cell has rearranged, moving an atom of O in Ag₂MoO₄ by 1.4 Å, and another search could end elsewhere.", "Alone, the slab of Ag₂MoO₄ has rearranged, moving an atom of O by 1.3 Å, much as in the joined cell. Its bare levels are that slab's, and the work is measured against it."]}, "run_times": ["structure search with the learned potential PET-MAD and D3 (220 atoms): 1,160 s on 16 vCPUs (AMD EPYC).", "r²SCAN+rVV10 potentials and edges of a bulk crystal in our DFT code, 2 runs (6 to 14 atoms): 8 to 11 s each on 16 vCPUs (AMD EPYC, Intel Xeon).", "HSE06 band edges of a bulk crystal in our DFT code, 2 runs (6 to 14 atoms): 9 to 13 s each on 16 vCPUs (AMD EPYC).", "r²SCAN+rVV10 relaxation of a slab in our DFT code, 5 runs (108 to 220 atoms): 67 to 2,131 s each on 16 vCPUs (AMD EPYC, Intel Xeon).", "r²SCAN+rVV10 single point of a slab in our DFT code, 5 runs (108 to 220 atoms): 22 to 336 s each on 16 vCPUs (AMD EPYC, Intel Xeon)."]}